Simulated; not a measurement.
{"property": "nucleation of a metal on a surface: a small cluster, flat against heaped", "metal": "Rh", "atoms": 2, "substrate": "Ir(111)", "series": ["Rh clusters on Ir(111), by the number of atoms", "Clusters of 2 atoms on Ir(111), by the metal", "Clusters of 2 Rh atoms, by the substrate"], "slab": "The slab was cut from the bulk crystal, and its lowest 32 atoms are held. Its cell has 64 atoms.", "method": "Plane-wave PAW DFT, with a dipole correction, a 3×3 k-mesh and 0.15 eV of Gaussian smearing, from which the energies are extrapolated to none. r²SCAN+rVV10 (cutoff 570 eV) chose the structures. RPBE (420 eV) and PBEsol (420 eV) relaxed those again wherever they give a value, with no wider search. Each of these has its own lattice constant. In the DFT code each final energy had a search for lower electronic states with collinear spins, which doesn't try every magnetic order. There is no spin–orbit, zero-point or thermal term, and no vibrations were calculated. The free atom is in each method's lowest state, which needn't be the real atom's.", "search": "The learned potentials PET-MAD-S v1.6.0 and PET-OMat-S v1.0.0 (with D3) relaxed 200 random, grown and altered starts, and any that split or came within 4.3 Å of its periodic image was dropped. r²SCAN+rVV10 at 450 eV on a 2×2 k-mesh shifted off Γ began to relax 9 of their low structures, and went on with 5, of which 2 had the full settings. A potential also chose some of the relaxations' steps, but every structure here ends on DFT's own forces (at most 0.06 eV/Å, or 0.08 in the other relaxed methods).", "definitions": "A cluster is heaped if an atom sits on top of others, or stands over 1.2 Å above one and clearly further from the slab, so an upright one counts. Any other is called flat, and can be tilted, puckered or even three-dimensional. Either may be a saddle. One under which a bond of the slab has parted counts apart, as reacted. Reactions, alloying and defects weren't searched for. But for their difference, the energies are of the lower of flat and heaped, and a positive binding is a gain.", "known_errors": "This method missed our own marks against measurements. In r²SCAN+rVV10, dimers' binding on metals had a median error of 47% (0.09 eV; always guessing the measured median gives 34%), too strong in 6 of 14, with the right sign in 10 of 11 changes over 0.1 eV. Lone atoms' binding, nearly all on metals, had a median error of 26% (0.53 eV; always guessing the measured median gives 15%), too strong in 21 of 26, with the right sign in 48 of 62 changes over 0.1 eV. Whether the flat cluster of six is the lower gave the observed wetting in 50 of 59 pairs, and wrongly said 'wets' in 9 and 'does not wet' in 0, while guessing that metals alone are wetted gets 50. No nitride, silica or passivated face was among these. A search of twice the effort from another seed, on 25 random pairs of this sort, ended over 0.1 eV lower for 8 of 129 structures and as much higher for 1 (by at most 1.2 eV, or 11% of that one's binding against free atoms). It found 6 forms that the first hadn't, and missed 3. With a denser mesh (and a metal one layer thicker) or a wider sheet, the binding per atom of 12 clusters of four against free atoms moved by at most 0.09 eV (2%). Heaped less flat moved by at most 0.11 eV (10% of its mean size), but for one case whose new search missed the lowest heap, by 2.0 eV.", "energies_eV": {"binding per atom, against lone adatoms": {"r²SCAN+rVV10": 0.27, "RPBE": 0.18, "PBEsol": 0.24}, "binding of the last atom, against a lone adatom": {"r²SCAN+rVV10": 0.54, "RPBE": 0.36, "PBEsol": 0.48}, "energy per atom over the bulk metal": {"r²SCAN+rVV10": 1.03, "RPBE": 0.83, "PBEsol": 1.16}, "binding per atom, against free atoms": {"r²SCAN+rVV10": 4.76, "RPBE": 4.16, "PBEsol": 5.51}}, "agreement_on_the_sign": {"binding per atom, against lone adatoms": "all 3 methods agree"}, "forms_not_found": {"heaped": "Of the heaped structures that r²SCAN+rVV10 followed, 3 became flat."}, "structures_in_r²SCAN+rVV10": {"surface_cell_ang": [[10.84, 0.0], [5.42, 9.39]], "flat": {"shape": "a line", "raised_atoms": 0, "distances_between_neighbours_ang": [2.53], "each_atom's_nearest_in_the_slab_ang": ["Ir 2.47, Ir 2.55, Ir 2.65", "Ir 2.47, Ir 2.56, Ir 2.64"], "heights_over_the_clean_slab's_highest_atom_but_H_ang": [2.04, 2.04], "largest_move_of_a_slab_atom_but_H_ang": 0.08, "bader_charge_e": 0.16, "atoms'_Hirshfeld_moments_muB": [0.9, 0.9], "moment_of_the_cell_muB": 2.4, "work_function_eV": 4.71, "binding_within_the_cluster_lifted_off_and_frozen_eV": 2.12, "binding_of_that_frozen_cluster_to_the_slab_eV": 7.4, "distance_to_its_periodic_image_ang": 8.3, "atoms_from_its_middle_ang": ["Rh -0.63 -1.10 0.00", "Rh 0.63 1.10 0.00"], "nearest_slab_atoms_ang": ["Ir 0.59 -1.93 -1.98", "Ir 1.96 0.45 -1.98", "Ir -0.85 0.49 -1.99", "Ir 0.54 2.83 -2.00", "Ir -2.18 -1.89 -2.00"]}}, "lone_adatom": {"binding_against_the_free_atom_eV": {"r²SCAN+rVV10": 4.49, "RPBE": 3.97, "PBEsol": 5.27}, "in_r²SCAN+rVV10": {"each_atom's_nearest_in_the_slab_ang": ["Ir 2.48, Ir 2.48, Ir 2.48"], "heights_over_the_clean_slab's_highest_atom_but_H_ang": [1.9], "largest_move_of_a_slab_atom_but_H_ang": 0.1, "bader_charge_e": 0.1, "atoms'_Hirshfeld_moments_muB": [0.6], "moment_of_the_cell_muB": 0.9, "work_function_eV": 4.99}}, "free_atom's_unpaired_electrons": {"r²SCAN+rVV10": 3.0, "RPBE": 3.0, "PBEsol": 3.0}, "bulk_metal_cohesive_energy_eV": {"r²SCAN+rVV10": 5.79, "RPBE": 4.99, "PBEsol": 6.68}, "clean_slab_in_r²SCAN+rVV10": {"work_function_eV": 5.57}, "run_times": ["search for a cluster's structures on the learned potential PET-MAD-S v1.6.0, 2 runs (65 to 66 atoms): 165 to 249 s each on 8 vCPUs (AMD EPYC).", "search for a cluster's structures on the learned potential PET-OMat-S v1.0.0, 2 runs (65 to 66 atoms): 89 to 214 s each on 8 vCPUs (AMD EPYC).", "r²SCAN+rVV10 points of a first look at a cluster (first steps chosen on PET-MAD-S v1.6.0, corrected to them), in the DFT code, 6 runs (65 to 66 atoms): 216 to 567 s each on 8 vCPUs (AMD EPYC, Intel Xeon).", "r²SCAN+rVV10 points of a first look at a cluster (first steps chosen on PET-OMat-S v1.0.0, corrected to them), in the DFT code, 7 runs (65 to 66 atoms): 178 to 1,189 s each on 8 vCPUs (AMD EPYC, Intel Xeon).", "r²SCAN+rVV10 points that relax a cluster (first steps chosen on PET-OMat-S v1.0.0, corrected to them), in the DFT code, 2 runs (66 atoms): 4,956 to 5,734 s each on 8 vCPUs (AMD EPYC, Intel Xeon).", "r²SCAN+rVV10 points that relax a cluster (first steps chosen on PET-MAD-S v1.6.0, corrected to them), in the DFT code (66 atoms): 1,880 s on 8 vCPUs (AMD EPYC).", "r²SCAN+rVV10 points that relax a cluster, with the search for lower states (first steps chosen on PET-OMat-S v1.0.0, corrected to them), in the DFT code, 2 runs (66 atoms): 847 to 852 s each on 16 vCPUs (AMD EPYC).", "RPBE points that relax a cluster, with the search for lower states (first steps chosen on PET-OMat-S v1.0.0, corrected to them), in the DFT code (66 atoms): 271 s on 16 vCPUs (AMD EPYC).", "PBEsol points that relax a cluster, with the search for lower states (first steps chosen on PET-OMat-S v1.0.0, corrected to them), in the DFT code (66 atoms): 535 s on 16 vCPUs (Intel Xeon).", "r²SCAN+rVV10 single points of a cluster lifted off its slab, with the search for lower states, in the DFT code (2 atoms): 501 s on 8 vCPUs (AMD EPYC).", "r²SCAN+rVV10 relaxation of a bulk metal in the DFT code, 2 runs (1 atoms): 12 s each on 8 vCPUs (AMD EPYC).", "r²SCAN+rVV10 relaxation of a clean slab (64 atoms): 576 s on 16 vCPUs (AMD EPYC).", "test of whether clusters break a slab's bonds, on the learned potential PET-MAD-S v1.6.0 (68 atoms): 97 s on 4 vCPUs (AMD EPYC).", "test of whether clusters break a slab's bonds, on the learned potential PET-OMat-S v1.0.0 (68 atoms): 61 s on 4 vCPUs (AMD EPYC).", "r²SCAN+rVV10 points that relax a cluster, with the search for lower states (first steps chosen on PET-MAD-S v1.6.0, corrected to them), in the DFT code, 2 runs (65 atoms): 684 to 2,053 s each on 16 vCPUs (AMD EPYC, Intel Xeon).", "RPBE relaxation of a bulk metal in the DFT code, 2 runs (1 atoms): 8 to 9 s each on 8 vCPUs (AMD EPYC).", "RPBE relaxation of a clean slab, 2 runs (64 atoms): 17 to 222 s each on 16 vCPUs (AMD EPYC).", "RPBE points that relax a cluster, with the search for lower states (first steps chosen on PET-MAD-S v1.6.0, corrected to them), in the DFT code (65 atoms): 279 s on 16 vCPUs (AMD EPYC).", "PBEsol relaxation of a bulk metal in the DFT code, 2 runs (1 atoms): 8 s each on 8 vCPUs (AMD EPYC).", "PBEsol relaxation of a clean slab, 2 runs (64 atoms): 17 to 204 s each on 16 vCPUs (AMD EPYC).", "PBEsol points that relax a cluster, with the search for lower states (first steps chosen on PET-MAD-S v1.6.0, corrected to them), in the DFT code (65 atoms): 222 s on 16 vCPUs (AMD EPYC).", "r²SCAN+rVV10 single point of a clean slab, with the search for lower states, in the DFT code (64 atoms): 574 s on 16 vCPUs (AMD EPYC).", "r²SCAN+rVV10 states of a free atom in the DFT code (1 atoms): 56 s on 8 vCPUs (AMD EPYC).", "RPBE single point of a clean slab, with the search for lower states, in the DFT code (64 atoms): 209 s on 16 vCPUs (AMD EPYC).", "RPBE states of a free atom in the DFT code (1 atoms): 13 s on 8 vCPUs (AMD EPYC).", "PBEsol single point of a clean slab, with the search for lower states, in the DFT code (64 atoms): 223 s on 16 vCPUs (AMD EPYC).", "PBEsol states of a free atom in the DFT code (1 atoms): 15 s on 8 vCPUs (AMD EPYC)."]}